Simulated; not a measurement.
{"formula": "CeSCl", "space_group": "P2_1/c", "property": "magnetic ground state among collinear orders", "method": {"name": "r²SCAN+rVV10", "program": "dft", "known_error": "On compounds of Ce, Yb and the actinides in our tests, it told rightly whether a magnet has a net moment or is an antiferromagnet in 29 of 41, and gave moments to 30 of 43 that have no magnetic order. Its competing phases and elements may have used any of our builds. Put on one zero, their energies agreed within 0.13 meV per atom in nine of ten, but about one magnetic run in fifty ended in another state."}, "notes": ["The moments are spins alone, and a site's is that within a sphere whose radius is about 0.4 of its atom's shortest bond.", "r²SCAN leaves the 4f electron of trivalent Ce at the Fermi level, which can make an insulator a metal. A partly filled 4f shell has several states in r²SCAN, and a calculation can end in one that is up to 0.1 eV per atom above the lowest.", "The moment on Ce is the spin alone, without the orbital moment, which opposes the spin and is usually larger."], "caution": "Some of these results are doubtful; see the notes after them.", "structure": {"cell": {"a": 6.974, "b": 6.854, "c": 7.072, "beta": 102.11}, "sites": [["Ce", "4e", 0.193, 0.0395, 0.293], ["S", "4e", 0.0562, 0.7478, 0.5127], ["Cl", "4e", 0.4533, 0.202, 0.6355]], "relaxed_in": "r²SCAN+rVV10", "starting_structure": "a guess, made by putting other elements into another crystal's structure, and relaxing or resizing it with learned potentials"}, "values": {"magnetic_order": "ferromagnetic", "kind_of_order_is_decided_in_this_method": false, "net_moment_μB_per_formula_unit": 1.0, "magnetisation_T": 0.14, "site_moments_μB": {"Ce": 0.98}, "list_of_orders": [{"order": "parallel spins", "energy_meV_per_magnetic_atom": 0}, {"order": "spins opposed in none of the Ce–Ce pairs at 4.32 Å, none at 4.41 Å, all at 4.68 Å, none at 5.31 Å and all at 5.62 Å", "energy_meV_per_magnetic_atom": 0.0}, {"order": "spins opposed in none of the Ce–Ce pairs at 4.32 Å, all at 4.41 Å, all at 4.68 Å, all at 5.31 Å and none at 5.62 Å", "energy_meV_per_magnetic_atom": 0.9}, {"order": "spins opposed in none of the Ce–Ce pairs at 4.32 Å, all at 4.41 Å, none at 4.68 Å, all at 5.31 Å and all at 5.62 Å", "energy_meV_per_magnetic_atom": 0.9}]}, "ground_state": {"method": "r²SCAN+rVV10", "program": "dft", "energy_above_hull_meV_per_atom": 10}, "notes_on_the_results": {"notes": ["By their coarse meshes of k-points, the list's energies can be several meV off.", "The magnetic order is undecided, since the lowest states are too close to rank with confidence. One of them has opposed spins and no net moment, and the values are for another. The pairs that S or Cl bridges at over 140° are Ce–S–Ce at 5.31 Å (141°); and Ce–Cl–Ce at 5.62 Å (148°).", "This is the lowest state found from 14 collinear starts. The list's distances and energies, per Ce, are from rougher runs with fewer k-points, on the structure relaxed from parallel spins. With the full k-points, and relaxed only where that promised a gain, the best other state lies within 0.1 meV per Ce of it. In the rougher runs, an opposed order at +1.9 meV per Ce has a gap in r²SCAN+rVV10 that is 0.09 eV wider than parallel spins'. The list leaves out further states, from +1.6 up.", "Beside the open 4f shell of trivalent Ce, the gap in r²SCAN+rVV10 usually opens at the 4f levels, and one of this size was typically a third of HSE06's in our tests."]}}